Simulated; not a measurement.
{"material": "Im-3m V(100) on Cmc2₁ Ag₂GeS₃(110)", "family": "metals on semiconductors and insulators", "design": {"substrate": "Ag2GeS3", "film": "V", "fit": 1}, "method": "One abrupt interface between two stoichiometric slabs in vacuum, at 0 K, with the film strained to the substrate. Indices are on the axes of each space group's standard setting. Each crystal was relaxed beforehand in r²SCAN+rVV10 in VASP. The learned potential PET-MAD ranked its faces and endings, and with D3 chose the arrangement, and but for magnetic metals and some other magnets set the film's thinning and inner displacements and each slab's far face, which DFT holds as they are. r²SCAN+rVV10 in our DFT code (PAW, 480 eV, dipole correction) relaxed up to 6 Å on each side of the interface, and the same atoms of each slab alone, for up to three pairs of endings. The values are those of the pair with the highest work of separation less the cost of its two cuts, which is the potential's less what the bare slabs gain in DFT. Band edges are those of the unstrained bulk crystals in HSE06, plus any spin–orbit shift from r²SCAN in VASP, lined up by the atoms' potentials in each slab's middle, and followed to the interface along any field there.", "check_against_measurements": {"summary": "The barriers were compared with published measurements on 249 pairs, whatever face was measured and with a pair's two barriers related by its measured gap, and were 0.45 eV off for electrons and 0.53 for holes (root mean square), with the largest misses on wide gaps. Their differences between two substrates under one metal beat predicting none, though for electrons only narrowly without the gaps of over 5 eV, but those between two metals on one substrate didn't: they were 0.44 eV off against 0.38, though 70% of those measured at 0.2 eV or more had the right sign. The works were compared with those of 62 pairs, mostly from liquid drops on ceramics or glass and then raised by 28% (the median by which the solid metals' calculated surface energies exceed their liquids' measured surface tensions), and were 0.76 J/m² too high on average, most of all on nitrides, SiC and diamond, and their differences were worse than predicting none (1.04 against 0.54 J/m²). The dipole is unchecked. Where two metals' barriers were calculated to differ by 0.65 eV or more, the measured difference was typically a third of that, so a ranking of metals is the calculation's, and may not hold in real contacts. The 25 electron barriers that were calculated at 0.6 eV or less, with 1.5 eV or more for holes, were 0.5 eV too low on average. About a fifth of the library was added after this comparison: most of its magnets, ordered alloys and semimetals, every crystal of over 24 atoms, and those with Pr, Nd or a noble gas. Eleven electron barriers with those metals, seven of them Cr's, were then 0.77 eV off, or 0.43 without Cr on BN, which was 2.2 eV too low. Three more were stopped unfinished.", "properties": {"electron barrier": {"bar": "missed, with an error in a change of substrate of 0.63 eV, against a bar of 0.40 and 1.31 for predicting no change", "least_change_taken_as_resolved": "0.65 eV"}, "hole barrier": {"bar": "missed, with an error in a change of substrate of 0.80 eV, against a bar of 0.40 and 1.71 for predicting no change", "least_change_taken_as_resolved": "0.8 eV"}}, "failed": {"a barrier's change between two metals on one substrate": "an error of 0.44 eV, against a bar of 0.40 and 0.38 for predicting no change", "work of separation": "an error in a change of 1.04 J/m², against a bar of 0.45 and 0.54 for predicting no change"}}, "warnings": ["Nothing tests whether the two crystals would react, or whether this interface could be grown. Other faces, endings or oxygen contents can give very different values."], "caution": "Some of these results are doubtful; see the notes after them.", "substrate": {"formula": "Ag2GeS3", "space_group": "Cmc2_1", "lattice_lengths_A": [11.71, 6.995, 6.43], "face": "(110)", "cells_in_the_ending": 1, "outer_planes_before_relaxing": "GeS₂, Ag at 0.3 Å, Ag₂S at 2.1 Å, S at 2.4 Å", "hse06_gap_eV": 1.62, "r2scan_rvv10_gap_without_spin_orbit_coupling_eV": 0.92, "spin_orbit_coupling_included": true, "bare_ionisation_energy_eV": 6.31, "bare_electron_affinity_eV": 4.69}, "film": {"formula": "V", "space_group": "Im-3m", "lattice_lengths_A": [2.979, 2.979, 2.979], "face": "(100)", "cells_in_the_ending": 1, "outer_planes_before_relaxing": "V, V at 1.5 Å, V at 3.0 Å", "note": "The lattice lengths are the unstrained crystal's, and the bare levels the strained film's.", "bare_work_function_eV": 3.89}, "fit": "5 cells of V(100) on 1 of Ag₂GeS₃(110), with [012] along [001], in 43.9 Å² and 88 atoms; the film is strained by +2.4% and −3.5% in the plane and +0.8% along its normal", "values": {"electron_barrier_eV": 0.17, "hole_barrier_eV": 1.46, "work_of_separation_J_per_m2": 3.91, "shortest_distance_across_A": 2.27, "interface_dipole_eV": -0.96}, "standard_errors": {"electron_barrier_eV": 0.2, "hole_barrier_eV": 0.2, "interface_dipole_eV": 0.2}, "definitions": {"electron_barrier_eV": "The substrate's conduction edge less the Fermi level.", "hole_barrier_eV": "The Fermi level less the substrate's valence edge.", "work_of_separation_J_per_m2": "The energy to part the interface into two relaxed slabs, with the film still strained.", "shortest_distance_across_A": "The shortest distance between an atom of the substrate and one of the film.", "interface_dipole_eV": "How far joining raises the film's levels against the substrate's, from where a common vacuum level puts them.", "standard_errors": "Rough allowances for tied endings, a field in a slab, charge in r²SCAN's bands or a semimetal's gap on the k-mesh. They aren't statistical, and leave out the method's own error."}, "search": ["the learned potential PET-MAD, with D3's dispersion, relaxed 32 placings, and has a work of separation of 4.26 J/m² for this one", "Ag₂GeS₃ ends, before relaxing and in one cell of its face, in GeS₂, Ag at 0.3 Å, Ag₂S at 2.1 Å, S at 2.4 Å"], "other_endings": [], "bonding": "shortest distance across 2.27 Å (V–S, the film's atom first); contacts within 1.17 times their covalent radii and 0.7 Å of both atoms' shortest: V–S 27.4 per nm² at 2.27–2.65 Å, V–Ge 11.4 per nm² at 2.49–2.85 Å, V–Ag 11.4 per nm² at 2.64–3.29 Å", "structure": {"cell_A": [[6.43, 0.0, 0.0], [0.0, 6.82, 0.0], [0.0, 0.0, 48.0]], "symbols": "S S Ge Ag S Ag Ag S Ag Ge S S S S Ge Ag S Ag Ag S Ag Ge S S S S Ge Ag S Ag Ag S Ag Ge S S S S Ge Ag S Ag Ag S Ag Ge S S V V V V V V V V V V V V V V V V V V V V V V V V V V V V V V V V V V V V V V V V", "substrate_atoms": 48, "positions_from_the_learned_potential_A": [[1.05, 5.34, 7.07], [3.91, 3.0, 7.19], [2.97, 4.81, 7.8], [6.25, 3.34, 8.0], [4.0, 6.16, 9.14], [3.22, 1.79, 9.32], [0.1, 5.96, 9.38], [0.7, 1.65, 9.62], [3.21, 4.99, 11.23], [0.18, 2.71, 11.45], [0.72, 4.82, 11.54], [4.26, 2.64, 11.55], [1.06, 1.64, 13.27], [3.93, 6.29, 13.31], [3.4, 1.57, 13.38], [6.42, 6.16, 13.61], [3.93, 2.64, 15.2], [3.21, 5.1, 15.39], [6.42, 2.43, 15.45], [0.72, 4.89, 15.64], [3.21, 1.37, 17.24], [0.18, 5.96, 17.46], [0.72, 1.24, 17.54], [4.28, 5.89, 17.58], [1.06, 4.87, 19.27], [3.93, 2.7, 19.31], [3.4, 4.81, 19.39], [6.42, 2.57, 19.61], [3.93, 5.87, 21.21], [3.21, 1.51, 21.39], [6.42, 5.67, 21.46], [0.72, 1.31, 21.65], [3.21, 4.6, 23.24], [0.18, 2.37, 23.47], [0.72, 4.47, 23.54], [4.28, 2.3, 23.58], [1.02, 1.23, 25.28], [3.94, 5.95, 25.47], [3.35, 1.23, 25.35], [0.04, 5.59, 25.8], [3.97, 2.58, 26.96], [2.42, 4.72, 27.08], [0.12, 2.97, 27.06], [0.68, 6.05, 28.59], [2.31, 2.51, 28.8], [6.37, 1.31, 29.12], [5.02, 3.81, 29.71], [3.7, 6.54, 29.59], [1.15, 5.14, 40.93], [3.08, 4.46, 39.57], [1.15, 5.14, 38.07], [1.79, 0.37, 36.53], [1.15, 5.15, 35.08], [1.79, 0.39, 33.54], [1.15, 5.16, 32.11], [1.78, 0.35, 30.6], [2.43, 2.41, 40.93], [4.36, 1.73, 39.57], [2.44, 2.41, 38.07], [3.08, 4.46, 36.53], [2.45, 2.41, 35.08], [3.09, 4.47, 33.56], [2.45, 2.42, 32.07], [3.03, 4.54, 30.64], [5.01, 3.77, 40.93], [0.51, 3.09, 39.57], [5.01, 3.78, 38.07], [5.65, 5.82, 36.53], [5.01, 3.78, 35.08], [5.65, 5.83, 33.54], [5.02, 3.79, 32.13], [5.73, 5.85, 30.5], [6.29, 1.05, 40.93], [1.79, 0.37, 39.57], [6.29, 1.05, 38.07], [0.51, 3.1, 36.53], [6.29, 1.05, 35.06], [0.52, 3.09, 33.56], [6.3, 1.08, 31.99], [0.59, 3.18, 30.69], [3.72, 6.5, 40.93], [5.65, 5.82, 39.57], [3.72, 6.51, 38.07], [4.37, 1.73, 36.53], [3.73, 6.51, 35.07], [4.36, 1.73, 33.53], [3.73, 6.51, 32.07], [4.36, 1.75, 30.56]], "relaxed_positions_A": [[1.05, 5.34, 7.07], [3.91, 3.0, 7.19], [2.97, 4.81, 7.8], [6.25, 3.34, 8.0], [4.0, 6.16, 9.14], [3.22, 1.79, 9.32], [0.1, 5.96, 9.38], [0.7, 1.65, 9.62], [3.21, 4.99, 11.23], [0.18, 2.71, 11.45], [0.72, 4.82, 11.54], [4.26, 2.64, 11.55], [1.06, 1.64, 13.27], [3.93, 6.29, 13.31], [3.4, 1.57, 13.38], [6.42, 6.16, 13.61], [3.93, 2.64, 15.2], [3.21, 5.1, 15.39], [6.42, 2.43, 15.45], [0.72, 4.89, 15.64], [3.21, 1.37, 17.24], [0.18, 5.96, 17.46], [0.72, 1.24, 17.54], [4.28, 5.89, 17.58], [1.06, 4.87, 19.27], [3.93, 2.7, 19.31], [3.4, 4.81, 19.39], [6.42, 2.57, 19.61], [3.93, 5.87, 21.21], [3.21, 1.51, 21.39], [6.42, 5.67, 21.46], [0.72, 1.31, 21.65], [3.21, 4.6, 23.24], [0.18, 2.37, 23.47], [0.72, 4.47, 23.54], [4.28, 2.3, 23.58], [1.05, 1.23, 25.25], [3.92, 5.91, 25.42], [3.38, 1.21, 25.35], [0.01, 5.59, 25.85], [4.03, 2.49, 26.98], [2.41, 4.7, 27.06], [0.14, 2.99, 27.09], [0.59, 6.09, 28.5], [2.29, 2.54, 28.82], [6.34, 1.31, 29.2], [4.99, 3.8, 29.73], [3.69, 6.56, 29.59], [1.14, 5.15, 40.98], [3.07, 4.47, 39.63], [1.14, 5.15, 38.12], [1.78, 0.38, 36.59], [1.13, 5.16, 35.13], [1.78, 0.4, 33.56], [1.14, 5.17, 32.15], [1.76, 0.33, 30.63], [2.42, 2.42, 40.98], [4.35, 1.74, 39.63], [2.42, 2.43, 38.12], [3.07, 4.47, 36.59], [2.43, 2.43, 35.12], [3.08, 4.48, 33.6], [2.42, 2.44, 32.1], [3.03, 4.54, 30.71], [4.99, 3.79, 40.98], [0.49, 3.11, 39.63], [5.0, 3.79, 38.12], [5.64, 5.84, 36.59], [4.99, 3.78, 35.12], [5.64, 5.85, 33.6], [5.0, 3.8, 32.17], [5.74, 5.84, 30.53], [6.28, 1.06, 40.98], [1.78, 0.38, 39.63], [6.28, 1.06, 38.12], [0.5, 3.11, 36.59], [6.27, 1.06, 35.1], [0.49, 3.1, 33.58], [6.29, 1.08, 32.04], [0.58, 3.2, 30.72], [3.71, 6.51, 40.98], [5.64, 5.83, 39.63], [3.71, 6.52, 38.12], [4.35, 1.74, 36.59], [3.73, 6.52, 35.11], [4.35, 1.73, 33.57], [3.72, 6.52, 32.11], [4.31, 1.75, 30.59]], "largest_force_eV_per_A": 0.031}, "notes_on_the_results": {"known_limit": "The crystals have begun to react or mix, which the values include, where atoms have lost at least half of their shortest bonds to their own crystal and are bonded to the other: 1 Ge of Ag₂GeS₃ (from S to V), 1 S of Ag₂GeS₃ (from Ge to V) and 1 S of Ag₂GeS₃ (from Ag to V). Against measurements of liquid metals on crystals with a gap, this method's works of separation did worse than predicting no change. They are those of ideal, clean faces, and can be many times the measured ones, above all on diamond, SiC and nitrides.", "warnings": ["The Fermi level has reached r²SCAN's own conduction band, whose carriers hold it back, so the barriers are less sure. The edges are read just behind the relaxed atoms.", "The joined cell has rearranged, moving an atom of S in Ag₂GeS₃ by 3.6 Å, and another search could end elsewhere."]}, "run_times": ["structure search with the learned potential PET-MAD and D3 (88 atoms): 148 s on 16 vCPUs (Intel Xeon).", "r²SCAN+rVV10 potentials and edges of a bulk crystal in our DFT code (12 atoms): 7 s on 16 vCPUs (AMD EPYC).", "HSE06 band edges of a bulk crystal in our DFT code (12 atoms): 14 s on 16 vCPUs (AMD EPYC).", "r²SCAN+rVV10 relaxation of a slab in our DFT code, 3 runs (40 to 88 atoms): 90 to 426 s each on 16 vCPUs (AMD EPYC, Intel Xeon).", "r²SCAN+rVV10 single point of a slab in our DFT code, 3 runs (40 to 88 atoms): 60 to 330 s each on 16 vCPUs (AMD EPYC, Intel Xeon)."]}